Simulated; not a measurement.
{"series": "Adsorption of O2 on GaN(0001)", "what_changes": "how the surface is ended", "about": "These values are gathered from the members' own records, and the series may have further members that aren't given here. A pair of members is compared in the methods that have both. The methods disagree on it if two put it in opposite orders, each by more than any stated margin, and it's otherwise too close to tell if one is within that margin. Signs are counted likewise. A percentage is null where the mean size is within the margin. Agreement between methods doesn't show that they're right.", "quantities": [{"quantity": "adsorption energy, in eV", "methods_and_checks": ["Plane-wave PAW DFT, with one adsorbate in a periodic slab's cell. A learned potential proposed the poses, r²SCAN+rVV10 relaxed the best, and the other functionals took its lowest structure, which they relaxed again on metals and left as it was elsewhere, so another form may be lower in them. Each value is for the lowest structure found in which the adsorbate stays whole, counted from the clean slab and the free adsorbate, and is negative for binding. A member that reacted in every start, or in effect in its lowest structure, is missing. Reactions weren't searched for and no barrier was calculated, so a member with no remark on a lower product may be only metastable too. Members can also differ in their cell, as each one's coverage shows, and unlike surfaces in their slab's thickness and in how fully they're ended."], "members": [{"member": "GaN(0001), with three Cl for every four top Ga atoms", "note": "1.0 per nm²; no bond to the surface; its class is unchecked against measurements", "r²SCAN+rVV10": -0.11, "rev-vdW-DF2": -0.08, "RPBE-D3": -0.08, "HSE06-D3": -0.09, "ωB97M-V": -0.11}, {"member": "GaN(0001), with three F for every four top Ga atoms", "note": "1.0 per nm²; no bond to the surface; its class is unchecked against measurements", "r²SCAN+rVV10": -0.23, "rev-vdW-DF2": -0.09, "RPBE-D3": 0.06, "HSE06-D3": 0.0, "ωB97M-V": -0.19}, {"member": "GaN(0001), with H on three in four of the top Ga atoms", "note": "1.0 per nm²; O partly bonded to the surface's Ga at 2.31 Å; the search also met a lower product of a reaction, at -2.35 eV in r²SCAN+rVV10; its class is unchecked against measurements", "r²SCAN+rVV10": -0.37, "rev-vdW-DF2": -0.29, "RPBE-D3": -0.19, "HSE06-D3": -0.23, "ωB97M-V": -0.3}, {"member": "GaN(0001), with NH₂ on three in four of the top Ga atoms and NH₃ on the rest", "note": "1.0 per nm²; no bond to the surface; its class is unchecked against measurements", "r²SCAN+rVV10": -0.13, "rev-vdW-DF2": -0.09, "RPBE-D3": -0.09, "HSE06-D3": -0.08, "ωB97M-V": -0.11}, {"member": "GaN(0001), with OH on three in four of the top Ga atoms and H₂O on the rest", "note": "1.0 per nm²; no bond to the surface; counted from a metastable form of the clean slab; its class is unchecked against measurements", "r²SCAN+rVV10": -0.13, "rev-vdW-DF2": -0.09, "RPBE-D3": -0.1, "HSE06-D3": -0.1, "ωB97M-V": -0.11}], "agreement": {"margin": 0.05, "all methods": {"on_each_member's_sign": {"agree": 4, "disagree": 1}, "on_each_pair's_order": {"agree": 4, "disagree": 3, "too_close_to_tell": 3}}, "rev-vdW-DF2 against r²SCAN+rVV10": {"on_each_member's_sign": {"agree": 5, "disagree": 0}, "on_each_pair's_order": {"agree": 4, "disagree": 0, "too_close_to_tell": 6}, "mean_difference": 0.066, "mean_absolute_difference_as_percent_of_the_mean_size": 34.0, "mean_absolute_difference_in_changes_between_members_as_percent_of_their_mean_size": 41.9}, "RPBE-D3 against r²SCAN+rVV10": {"on_each_member's_sign": {"agree": 4, "disagree": 1}, "on_each_pair's_order": {"agree": 4, "disagree": 3, "too_close_to_tell": 3}, "mean_difference": 0.114, "mean_absolute_difference_as_percent_of_the_mean_size": 58.8, "mean_absolute_difference_in_changes_between_members_as_percent_of_their_mean_size": 108.1}, "HSE06-D3 against r²SCAN+rVV10": {"on_each_member's_sign": {"agree": 4, "disagree": 0, "too_close_to_tell": 1}, "on_each_pair's_order": {"agree": 4, "disagree": 3, "too_close_to_tell": 3}, "mean_difference": 0.094, "mean_absolute_difference_as_percent_of_the_mean_size": 48.5, "mean_absolute_difference_in_changes_between_members_as_percent_of_their_mean_size": 85.5}, "ωB97M-V against r²SCAN+rVV10": {"on_each_member's_sign": {"agree": 5, "disagree": 0}, "on_each_pair's_order": {"agree": 7, "disagree": 0, "too_close_to_tell": 3}, "mean_difference": 0.03, "mean_absolute_difference_as_percent_of_the_mean_size": 15.5, "mean_absolute_difference_in_changes_between_members_as_percent_of_their_mean_size": 25.8}}}]}